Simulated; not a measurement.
{"formula": "FrSm2CuS4", "space_group": "Cmcm", "property": "effective masses", "method": {"name": "r²SCAN+rVV10 without spin–orbit coupling or phonons, as the bare bands' conductivity masses, averaged over each edge's carriers at 300 K", "program": "Our DFT code and BoltzTraP2 26.3.1"}, "notes": ["A carrier's mass is the harmonic mean over directions.", "The distance to the next band is the least at one k-point, among the states within 0.1 eV of the edge.", "Real 4f levels, which are left out, can lie within the gap, and then take the place of a band edge.", "Coordinates of k are in the reciprocal axes of the conventional cell.", "The remaining notes are on the crystal's structure and ground state.", "Nearly all the compounds of Fr from which the hull is built are copies of like elements' compounds, so a missing competing phase is likelier than usual.", "Sm is calculated as trivalent, with its 4f electrons held in the core, so their moment and levels are left out. Its PAW file is pslibrary's, regenerated with an added f projector that was set by agreement with VASP.", "Sm's empty 4f level may really lie below the conduction band, and narrow the gap.", "r²SCAN+rVV10 puts Cu's and Ag's filled d levels too high, so such a compound's gap is typically 0.6 to 1.1 eV too narrow, and can close.", "The ground state's values with spin–orbit coupling are our DFT code's without it, plus the changes that VASP finds in r²SCAN, since our DFT code can't add it with our PAW files that hold 4f electrons in the core."], "caution": "Some of these results are doubtful; see the notes after them.", "values": {"electron_mass_mₑ": 0.61, "electron_masses_by_direction_mₑ": {"along a": 0.3, "along b": 1.0, "along c": 1.6}, "electron_density_of_states_mass_mₑ": 0.77, "effective_density_of_conduction_states_at_300_K_per_cm3": 1.7e+19, "conduction_bottom_at": "zone-boundary point k = (0, 1, 0)", "distance_to_the_next_conduction_band_eV": 0.03, "hole_mass_mₑ": 2.2, "hole_masses_by_direction_mₑ": {"along a": 1.2, "along c": 3.1, "along b": 4.7}, "hole_density_of_states_mass_mₑ": 3.3, "effective_density_of_valence_states_at_300_K_per_cm3": 1.5e+20, "valence_top_at": "near k = (0, 1, 0.39)", "distance_to_the_next_valence_band_eV": 0.0}, "structure": {"cell": {"a": 4.056, "b": 14.329, "c": 13.975}, "sites": [["Fr", "4c", 0, 0.1034, 0.25], ["Sm", "8f", 0, 0.3657, 0.0599], ["Cu", "4c", 0, 0.8306, 0.25], ["S", "4a", 0, 0, 0], ["S", "4c", 0, 0.4137, 0.25], ["S", "8f", 0, 0.2558, 0.6078]], "relaxed_in": "r²SCAN+rVV10", "starting_structure": "a guess, made by putting other elements into another crystal's structure, with its cell estimated from like compounds, by learned potentials and a fit to DFT's volumes"}, "ground_state": {"method": "r²SCAN+rVV10", "program": "our DFT code", "energy_above_hull_meV_per_atom": 0, "magnetic_order_without_4f_moments": "none"}, "notes_on_the_results": {"notes": ["The gap of these bands, 1.05 eV, is well under HSE06's with spin–orbit coupling, 1.79, so their edges may be other states than the real ones, or have other shapes."], "on_the_method": {"known_error": "These bands' gap is far from HSE06's, which our tests don't cover, and a light band's mass can then be off by a factor of two or more."}}, "run_times": {"this_property": ["Our DFT code, r²SCAN+rVV10 single point with band energies, 5 runs (16 atoms, 24 k-points): from 12 s (bands at 40 k-points) to 1.7 min (bands at 320 k-points) on 16 vCPUs, summing to 4.2 min.", "Our DFT code, r²SCAN+rVV10 single point with band energies, 2 runs (16 atoms, 24 k-points): 1.8 min (bands at 12 k-points) and 1.8 min (bands at 1 k-point) on 4 vCPUs (Intel Xeon).", "BoltzTraP2, band interpolation and Boltzmann transport (16 atoms, 7 bands, 383 irreducible k-points): 15 s on 4 vCPUs (Intel Xeon).", "Together these used 83 vCPU-minutes."]}}